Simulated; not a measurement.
{"subject": "Diffusion of the Si interstitial along the (101) twin boundary of NiSi (MnP type)", "series": ["Interstitials diffusing along the (101) twin boundary of NiSi (MnP type), in which the moving element changes", "Diffusion of the Si interstitial along grain boundaries of NiSi (MnP type), in which the boundary changes"], "method": "Plane-wave PAW r²SCAN, at a cutoff of 480 eV, with no spin–orbit coupling, zero-point energy, tunnelling or entropy. The periodic cell has 224 sites and one defect, 10.1 Å from its images. Its size is fixed, as are the atoms at its second boundary, 13.3 Å away. The perfect crystal's cell has 96 sites, and meshes that are about as dense. A learned potential proposed the defect's forms and the hops between them, some of several atoms at once, within about 4.5 Å of the boundary. An optimiser of ours then relaxed on r²SCAN's forces the forms that might be lowest, and the forms and saddles of the lowest routes, aiming at 0.03 eV/Å, on 4 k-points and with a Gaussian smearing of 0.25 eV. Those runs had no spin. Hops in which atoms pass from site to site in a ring round the cell, or that take an antisite about half its width from the rest of the defect, were left out. Each relaxed hop was traced from end to end, in steps that move no atom by more than about 1 Å, so a short one may have no points but its ends and its top. No frequencies were calculated. Each energy is a single point on 21 k-points, with a search for lower electronic states, extrapolated from a smearing of 0.15 eV. There the program solves a few k-points and interpolates to the rest, and the search's trials take a coarser mesh. The other methods are such single points on r²SCAN's deciding structures, on 21 k-points, scaled to their own volume of NiSi: PBEsol (360 eV, lengths × 0.9978) and RPBE (360 eV, lengths × 1.0162). Lengths, charges and moments are r²SCAN's. A route is a chain of hops that carries the defect on without end, at least partly along the named direction, and its migration barrier is its highest point over that defect's lowest form. Forms with Si on the other element's site, beside an extra atom of that, were sought too, and a barrier counts from one if it's lowest. Hops to them weren't sought systematically, though any that turned up count, and that atom wasn't followed away. The clean boundary has the crystal's composition, and a strongly bound defect may mean that a real one doesn't. Each migration barrier counts from the lowest state in its own cell, so where the boundary binds the mover it can have a higher one than the crystal and still carry more.", "known_errors": "In random cases without a gap, a second search, twice as hard and on another potential, changed the easiest direction's value by 0.03 eV on average (2% of the mean value), and by over 0.1 eV in 4 of 32, and the other direction's by 0.02 eV on average (1% of the mean value), and by over 0.1 eV in 3 of 32. In tests, mostly of metals' grain boundaries, a new search in a cell of about twice the area changed the easiest direction's value by 0.15 eV on average (8% of the mean value), and by over 0.1 eV in 7 of 12, and the other direction's by 0.13 eV on average (6% of the mean value), and by over 0.1 eV in 3 of 11. One ordered boundary or interface at 0 K isn't a real one, which is more disordered and has many routes.", "lab_check": "Too few measurements could be compared to pass or fail our migration barriers in conducting compounds. The mean error of r²SCAN was 1.56 eV for 3 loosely measured activation energies of guests in films of TiN (205% of their size, with all of ours too high). Such measurements disagree widely, and a film may have open gaps between its grains.", "clean_boundary": {"method": "r²SCAN", "crystal": "MnP type", "disorientation_deg": 85.01, "energy_J_m2": 0.573, "excess_volume_A": 0.15, "roomiest_hole_radius_A": 2.06, "roomiest_hole_radius_in_the_bulk_A": 1.93, "repeat_in_coincidence_cells": 2, "found_by": "A search of 978 trials on interatomic potentials, ranked by the learned PET-MAD, varied the grains' slide, the boundary's number of atoms and its repeat, at the crystal's composition. r²SCAN relaxed the lowest candidates, and this is the lowest of those that ended soundly, or the simplest that ties with it."}, "doubts": ["Some of these results are doubtful; see the notes after them."], "in_the_perfect_crystal": [{"defect": "the Si interstitial", "searched": {"PET-MAD": {"starts": 164, "forms": 5, "paths": 596}, "r²SCAN": {"forms": 6, "paths": 1, "further_tops_looked_at": 4}}, "forms": [{"form": "A", "antisites": ["Si on Ni"], "atoms_between_sites": ["Ni"], "Si_atom_farthest_off_a_site": {"neighbours_A": {"Ni": [2.18, 2.42, 2.61], "Si": [2.29, 2.3, 2.4, 2.46, 2.77, 2.77]}, "next_atom_beyond_those_A": 3.16, "Voronoi_volume_A3": 12.1, "from_the_nearest_Si_site_A": 2.08, "Bader_charge_e": 0.25}, "host_atoms_well_off_their_sites": 2, "over_the_lowest_form_eV": {"r²SCAN": 0.0}}, {"form": "B", "antisites": ["Si on Ni"], "atoms_between_sites": ["Ni"], "Si_atom_farthest_off_a_site": {"neighbours_A": {"Ni": [2.23, 2.55, 2.57, 2.7], "Si": [2.31, 2.37, 2.48, 2.6, 2.79, 2.82]}, "next_atom_beyond_those_A": 2.91, "Voronoi_volume_A3": 12.7, "from_the_nearest_Si_site_A": 2.12, "Bader_charge_e": 0.37}, "host_atoms_well_off_their_sites": 2, "over_the_lowest_form_eV": {"r²SCAN": 0.26}}, {"form": "C", "antisites": ["Si on Ni"], "atoms_between_sites": ["Ni"], "Si_atom_farthest_off_a_site": {"neighbours_A": {"Ni": [2.26, 2.47, 2.67, 2.82], "Si": [2.31, 2.46, 2.49, 2.54, 2.61, 2.64]}, "next_atom_beyond_those_A": 3.13, "Voronoi_volume_A3": 12.7, "from_the_nearest_Si_site_A": 2.13, "Bader_charge_e": 0.23}, "host_atoms_well_off_their_sites": 2, "over_the_lowest_form_eV": {"r²SCAN": 0.39}}, {"form": "D", "atoms_between_sites": ["Si"], "Si_atom_farthest_off_a_site": {"neighbours_A": {"Ni": [2.23, 2.3, 2.31, 2.34, 2.34, 2.38], "Si": [2.27, 2.27, 2.28, 2.28]}, "next_atom_beyond_those_A": 3.26, "Voronoi_volume_A3": 9.2, "from_the_nearest_Si_site_A": 1.91, "Bader_charge_e": 0.21}, "host_atoms_well_off_their_sites": 1, "over_the_lowest_form_eV": {"r²SCAN": 0.69}}], "main_hops": [{"hop": 1, "between_forms": ["D", "D"], "atoms_that_move_A": [["Si", 1.8], ["Si", 1.73]], "Si_at_the_top": {"neighbours_A": {"Ni": [2.14, 2.18, 2.28, 2.32], "Si": [2.23, 2.3]}, "next_atom_beyond_those_A": 2.66, "Voronoi_volume_A3": 11.5}, "top_over_its_two_ends_eV": {"r²SCAN": [0.46, 0.46]}, "top_over_the_lowest_form_eV": {"r²SCAN": 1.15}}], "lowest_route_in_any_direction": {"hops_in_a_repeat": 2, "repeat_A": 3.34, "highest_hop": 1, "migration_barrier_eV": {"r²SCAN": 1.15, "PBEsol": 1.13, "RPBE": 1.05}}}], "at_the_boundary": [{"defect": "the Si interstitial", "searched": {"PET-MAD": {"starts": 284, "forms": 61, "paths": 483}, "r²SCAN": {"forms": 16, "paths": 11, "further_tops_looked_at": 6}}, "forms": [{"form": "A", "atoms_between_sites": ["Si", "Si"], "Si_atom_farthest_off_a_site": {"height_A": 0.24, "neighbours_A": {"Ni": [2.2, 2.2, 2.33, 2.41, 2.41], "Si": [2.53, 2.61, 2.61, 2.75]}, "next_atom_beyond_those_A": 3.14, "Voronoi_volume_A3": 11.9, "from_the_nearest_Si_site_A": 1.59, "Bader_charge_e": 0.38}, "host_atoms_well_off_their_sites": 2, "over_the_lowest_form_eV": {"r²SCAN": 0.0}}, {"form": "B", "antisites": ["Si on Ni"], "atoms_between_sites": ["Ni", "Ni", "Si", "Si"], "Si_atom_farthest_off_a_site": {"height_A": 0.37, "neighbours_A": {"Ni": [2.26, 2.31, 2.52, 2.73], "Si": [2.42, 2.43, 2.55, 2.56]}, "next_atom_beyond_those_A": 2.89, "Voronoi_volume_A3": 12.9, "from_the_nearest_Si_site_A": 1.91, "Bader_charge_e": 0.28}, "host_atoms_well_off_their_sites": 4, "over_the_lowest_form_eV": {"r²SCAN": 0.04}}, {"form": "C", "antisites": ["Si on Ni"], "atoms_between_sites": ["Ni", "Si"], "Si_atom_farthest_off_a_site": {"height_A": 0.35, "neighbours_A": {"Ni": [2.25, 2.3, 2.58, 2.67, 2.84], "Si": [2.42, 2.42, 2.54, 2.57]}, "next_atom_beyond_those_A": 2.94, "Voronoi_volume_A3": 12.9, "from_the_nearest_Si_site_A": 2.23, "Bader_charge_e": 0.29}, "host_atoms_well_off_their_sites": 3, "over_the_lowest_form_eV": {"r²SCAN": 0.15}}, {"form": "D", "antisites": ["Si on Ni"], "atoms_between_sites": ["Ni", "Si"], "Si_atom_farthest_off_a_site": {"height_A": 0.34, "neighbours_A": {"Ni": [2.25, 2.3, 2.57, 2.66, 2.84], "Si": [2.42, 2.42, 2.53, 2.57]}, "next_atom_beyond_those_A": 2.95, "Voronoi_volume_A3": 12.9, "from_the_nearest_Si_site_A": 2.22, "Bader_charge_e": 0.29}, "host_atoms_well_off_their_sites": 3, "over_the_lowest_form_eV": {"r²SCAN": 0.15}}, {"form": "E", "antisites": ["Si on Ni"], "atoms_between_sites": ["Ni", "Ni", "Si"], "Si_atom_farthest_off_a_site": {"height_A": 0.73, "neighbours_A": {"Ni": [2.16, 2.17, 2.37, 2.42, 2.47], "Si": [2.27, 2.59, 2.61, 2.76]}, "next_atom_beyond_those_A": 3.11, "Voronoi_volume_A3": 11.7, "from_the_nearest_Si_site_A": 1.86, "Bader_charge_e": 0.65}, "host_atoms_well_off_their_sites": 4, "over_the_lowest_form_eV": {"r²SCAN": 0.23}}, {"form": "F", "atoms_between_sites": ["Ni", "Si", "Si"], "Si_atom_farthest_off_a_site": {"height_A": 0.35, "neighbours_A": {"Ni": [2.2, 2.31, 2.31, 2.43, 2.45], "Si": [2.49, 2.5, 2.62]}, "next_atom_beyond_those_A": 2.99, "Voronoi_volume_A3": 13.0, "from_the_nearest_Si_site_A": 1.68, "Bader_charge_e": 0.38}, "host_atoms_well_off_their_sites": 3, "over_the_lowest_form_eV": {"r²SCAN": 0.73}}, {"form": "G", "atoms_between_sites": ["Ni", "Si", "Si"], "Si_atom_farthest_off_a_site": {"height_A": 0.35, "neighbours_A": {"Ni": [2.2, 2.31, 2.31, 2.43, 2.45], "Si": [2.49, 2.5, 2.62]}, "next_atom_beyond_those_A": 2.99, "Voronoi_volume_A3": 13.0, "from_the_nearest_Si_site_A": 1.55, "Bader_charge_e": 0.38}, "host_atoms_well_off_their_sites": 3, "over_the_lowest_form_eV": {"r²SCAN": 0.74}}, {"form": "H", "antisites": ["Si on Ni"], "atoms_between_sites": ["Ni", "Si"], "Si_atom_farthest_off_a_site": {"height_A": 0.32, "neighbours_A": {"Ni": [2.31, 2.39, 2.41, 2.68], "Si": [2.46, 2.51, 2.53, 2.62, 2.93]}, "next_atom_beyond_those_A": 3.01, "Voronoi_volume_A3": 13.7, "from_the_nearest_Si_site_A": 2.28, "Bader_charge_e": 0.27}, "host_atoms_well_off_their_sites": 3, "over_the_lowest_form_eV": {"r²SCAN": 1.27}}, {"form": "I", "antisites": ["Si on Ni"], "atoms_between_sites": ["Ni"], "Si_atom_farthest_off_a_site": {"height_A": 0.32, "neighbours_A": {"Ni": [2.31, 2.38, 2.41, 2.66], "Si": [2.46, 2.51, 2.53, 2.64, 2.92]}, "next_atom_beyond_those_A": 3.02, "Voronoi_volume_A3": 13.7, "from_the_nearest_Si_site_A": 2.16, "Bader_charge_e": 0.27}, "host_atoms_well_off_their_sites": 2, "over_the_lowest_form_eV": {"r²SCAN": 1.28}}], "main_hops": [{"hop": 1, "between_forms": ["A", "A"], "atoms_that_move_A": [["Si", 1.31], ["Si", 1.09], ["Si", 0.84]], "Si_at_the_top": {"height_A": 0.13, "neighbours_A": {"Ni": [2.18, 2.18]}, "next_atom_beyond_those_A": 2.48, "Voronoi_volume_A3": 13.0, "Bader_charge_e": 0.59}, "top_over_its_two_ends_eV": {"r²SCAN": [0.23, 0.23]}, "top_over_the_lowest_form_eV": {"r²SCAN": 0.23}}, {"hop": 2, "between_forms": ["H", "C"], "atoms_that_move_A": [["Ni", 2.13]], "Ni_at_the_top": {"height_A": 0.97, "neighbours_A": {"Si": [2.2, 2.3, 2.3, 2.47, 2.66], "Ni": [2.36, 2.43, 2.45, 2.59]}, "next_atom_beyond_those_A": 3.11, "Voronoi_volume_A3": 12.1, "Bader_charge_e": -0.41}, "top_over_its_two_ends_eV": {"r²SCAN": [0.11, 1.23]}, "top_over_the_lowest_form_eV": {"r²SCAN": 1.38}}, {"hop": 3, "between_forms": ["A", "I"], "atoms_that_move_A": [["Ni", 1.82], ["Si", 1.66]], "Ni_at_the_top": {"height_A": 1.0, "neighbours_A": {"Si": [2.2, 2.29, 2.31, 2.46, 2.64], "Ni": [2.35, 2.44, 2.45, 2.59]}, "next_atom_beyond_those_A": 3.09, "Voronoi_volume_A3": 12.0, "Bader_charge_e": -0.42}, "top_over_its_two_ends_eV": {"r²SCAN": [1.38, 0.11]}, "top_over_the_lowest_form_eV": {"r²SCAN": 1.38}}, {"hop": 4, "between_forms": ["F", "H"], "atoms_that_move_A": [["Si", 1.8]], "Si_at_the_top": {"height_A": 0.08, "neighbours_A": {"Ni": [2.17, 2.22, 2.31], "Si": [2.49, 2.49, 2.66]}, "next_atom_beyond_those_A": 2.83, "Voronoi_volume_A3": 14.1, "Bader_charge_e": 0.44}, "top_over_its_two_ends_eV": {"r²SCAN": [0.82, 0.29]}, "top_over_the_lowest_form_eV": {"r²SCAN": 1.55}}, {"hop": 5, "between_forms": ["I", "G"], "atoms_that_move_A": [["Si", 1.79]], "Si_at_the_top": {"height_A": 0.08, "neighbours_A": {"Ni": [2.17, 2.22, 2.31], "Si": [2.48, 2.49, 2.66]}, "next_atom_beyond_those_A": 2.83, "Voronoi_volume_A3": 14.1, "Bader_charge_e": 0.43}, "top_over_its_two_ends_eV": {"r²SCAN": [0.28, 0.81]}, "top_over_the_lowest_form_eV": {"r²SCAN": 1.55}}], "lowest_route_along_[010]": {"hops_in_a_repeat": 8, "repeat_A": {"[010]": 6.69, "[-101]": 7.56}, "highest_hop": 5, "migration_barrier_eV": {"r²SCAN": 1.55, "PBEsol": 1.57, "RPBE": 1.44}}, "lowest_route_along_[-101]": {"hops_in_a_repeat": 2, "repeat_A": {"[010]": 0.0, "[-101]": 7.56}, "highest_hop": 1, "migration_barrier_eV": {"r²SCAN": 0.23, "PBEsol": 0.21, "RPBE": 0.19}}}], "result": {"in the perfect crystal": {"migration_barrier_eV": {"r²SCAN": 1.15, "PBEsol": 1.13, "RPBE": 1.05}}, "along [010]": {"migration_barrier_eV": {"r²SCAN": 1.55, "PBEsol": 1.57, "RPBE": 1.44}}, "along [-101]": {"migration_barrier_eV": {"r²SCAN": 0.23, "PBEsol": 0.21, "RPBE": 0.19}}, "segregation_energy_eV_negative_if_bound": {"r²SCAN": -2.97, "PBEsol": -3.03, "RPBE": -2.63}, "easiest_top_over_the_lowest_state_in_the_perfect_crystal_eV": {"r²SCAN": -2.74, "PBEsol": -2.82, "RPBE": -2.45}, "easiest_direction_less_the_perfect_crystal_eV": {"r²SCAN": -0.91, "PBEsol": -0.93, "RPBE": -0.86}, "agreement": "The methods agree on the sign. In r²SCAN, PBEsol and RPBE the migration barrier is lower along the boundary. They span 0.07 eV, or 8% of the largest.", "with_the_segregation_energy_counted": {"about": "That difference plus the segregation energy is the change in the activation energy of the flux that this defect carries, while it's dilute and in equilibrium with the perfect crystal. A strongly bound one soon fills its sites, and then gains less. Another defect may carry more.", "easiest_direction_less_the_perfect_crystal_eV": {"r²SCAN": -3.88, "PBEsol": -3.95, "RPBE": -3.5}, "agreement": "The methods agree on the sign. In r²SCAN, PBEsol and RPBE that flux has a lower activation energy along the boundary. They span 0.45 eV, or 11% of the largest."}, "log10_rates": {"about": "The common logarithm of (kT/h) exp(−E/kT), per second, with that migration barrier as E. The prefactor is assumed, and entropies and correlation are left out, so it may be off by a few powers of ten. It's for a defect that is already there.", "at_100_C": {"easiest direction": {"r²SCAN": 9.8, "PBEsol": 10.1, "RPBE": 10.3, "spread": 0.5}, "perfect crystal": {"r²SCAN": -2.6, "PBEsol": -2.4, "RPBE": -1.3, "spread": 1.3}}, "at_400_C": {"easiest direction": {"r²SCAN": 11.4, "PBEsol": 11.6, "RPBE": 11.7, "spread": 0.3}, "perfect crystal": {"r²SCAN": 4.5, "PBEsol": 4.7, "RPBE": 5.3, "spread": 0.8}}}}, "structures": {"of": "the Si interstitial, at the boundary, relaxed in r²SCAN", "cell_A": [[6.6893, 7.5588, 0.0], [-6.6893, 7.5588, 0.0], [0.0, 0.0, 26.6576]], "boundary_at_z_A": 13.33, "symbols": "Ni Ni Ni Ni Ni Ni Ni Ni Ni Ni Ni Ni Ni Ni Ni Ni Ni Ni Ni Ni Ni Ni Ni Ni Si Si Si Si Si Si Si Si Si Si Si Si Si Si Si Si Ni Ni Ni Ni Ni Ni Ni Ni Ni Ni Ni Ni Ni Ni Ni Ni Ni Ni Ni Ni Ni Ni Ni Ni Ni Ni Ni Ni Ni Ni Ni Ni Ni Ni Ni Ni Ni Ni Ni Ni Ni Ni Ni Ni Ni Ni Ni Ni Ni Ni Ni Ni Ni Ni Ni Ni Ni Ni Ni Ni Ni Ni Ni Ni Ni Ni Ni Ni Ni Ni Ni Ni Ni Ni Ni Ni Ni Ni Ni Ni Ni Ni Ni Ni Ni Ni Ni Ni Si Si Si Si Si Si Si Si Si Si Si Si Si Si Si Si Si Si Si Si Si Si Si Si Si Si Si Si Si Si Si Si Si Si Si Si Si Si Si Si Si Si Si Si Si Si Si Si Si Si Si Si Si Si Si Si Si Si Si Si Si Si Si Si Si Si Si Si Si Si Si Si Si Si Si Si Si Si Si Si Si Si Si Si Si Si Si Si Si Si Si Si Si Si Si Si Si", "lowest_form_A": [[0.57, 6.38, 0.34], [4.44, 6.38, 0.34], [0.96, 4.14, 1.7], [4.05, 4.14, 1.7], [2.51, 0.21, 1.78], [5.85, 0.26, 1.91], [5.85, 4.04, 24.75], [2.51, 3.99, 24.88], [0.96, 0.36, 24.96], [4.05, 0.36, 24.96], [4.44, 2.61, 26.31], [0.57, 2.6, 26.31], [0.57, 13.94, 0.34], [4.44, 13.94, 0.34], [0.96, 11.7, 1.7], [4.05, 11.7, 1.7], [2.51, 7.77, 1.78], [5.85, 7.82, 1.91], [5.85, 11.6, 24.75], [2.51, 11.55, 24.88], [0.96, 7.92, 24.96], [4.05, 7.92, 24.96], [4.44, 10.16, 26.31], [0.57, 10.16, 26.31], [2.51, 5.13, 0.21], [5.85, 4.46, 0.3], [0.84, 1.82, 1.82], [4.18, 1.82, 1.82], [0.84, 5.6, 24.84], [4.18, 5.6, 24.84], [5.85, 0.68, 26.36], [2.51, 1.35, 26.45], [2.51, 12.69, 0.21], [5.85, 12.02, 0.3], [0.84, 9.38, 1.82], [4.18, 9.38, 1.82], [0.84, 13.16, 24.84], [4.18, 13.16, 24.84], [5.85, 8.24, 26.36], [2.51, 8.91, 26.45], [0.84, 2.87, 4.02], [4.18, 2.87, 4.02], [2.5, 6.61, 4.13], [5.86, 6.58, 4.13], [4.18, 0.65, 5.45], [0.85, 0.66, 5.45], [5.85, 4.36, 5.49], [2.51, 4.36, 5.54], [4.18, 6.98, 7.76], [0.84, 6.98, 7.82], [5.84, 3.13, 7.86], [2.52, 3.13, 7.87], [0.84, 4.77, 9.18], [4.18, 4.74, 9.2], [5.85, 0.92, 9.3], [2.51, 0.92, 9.3], [0.82, 3.53, 11.42], [4.18, 3.58, 11.56], [5.66, 7.23, 11.66], [2.7, 7.23, 11.66], [2.22, 4.94, 12.98], [6.14, 4.94, 12.98], [6.06, 1.14, 13.69], [2.3, 1.14, 13.69], [5.7, 3.42, 15.04], [2.66, 3.42, 15.04], [4.18, 7.31, 15.11], [0.83, 7.3, 15.26], [5.84, 4.7, 17.39], [2.52, 4.7, 17.39], [4.18, 0.95, 17.49], [0.83, 0.98, 17.48], [2.52, 6.92, 18.8], [5.84, 6.91, 18.8], [0.84, 3.2, 18.86], [4.18, 3.2, 18.9], [2.51, 0.58, 21.13], [5.86, 0.58, 21.17], [0.84, 4.43, 21.21], [4.18, 4.43, 21.22], [5.85, 2.79, 22.53], [2.51, 2.83, 22.53], [0.83, 6.64, 22.64], [4.18, 6.64, 22.64], [0.83, 10.42, 4.02], [4.18, 10.42, 4.02], [2.51, 14.17, 4.13], [5.85, 14.13, 4.14], [4.18, 8.21, 5.44], [0.83, 8.21, 5.45], [5.86, 11.92, 5.5], [2.5, 11.92, 5.54], [4.18, 14.54, 7.78], [0.82, 14.54, 7.82], [5.86, 10.69, 7.84], [2.5, 10.69, 7.85], [0.83, 12.33, 9.18], [4.18, 12.31, 9.16], [5.86, 8.47, 9.27], [2.5, 8.47, 9.27], [0.84, 11.09, 11.42], [4.18, 11.12, 11.42], [5.78, 14.77, 11.6], [2.58, 14.77, 11.6], [2.35, 12.51, 12.98], [6.01, 12.51, 12.98], [6.28, 8.76, 13.65], [2.08, 8.76, 13.65], [5.88, 11.03, 15.08], [2.48, 11.03, 15.08], [4.18, 14.91, 15.19], [0.84, 14.86, 15.26], [5.85, 12.25, 17.38], [2.51, 12.25, 17.37], [4.18, 8.52, 17.43], [0.84, 8.54, 17.48], [2.51, 14.46, 18.8], [5.85, 14.46, 18.8], [0.83, 10.76, 18.86], [4.18, 10.76, 18.85], [2.51, 8.14, 21.12], [5.85, 8.15, 21.16], [0.84, 11.99, 21.21], [4.18, 11.99, 21.21], [5.85, 10.35, 22.52], [2.51, 10.39, 22.52], [0.83, 14.2, 22.64], [4.18, 14.2, 22.64], [0.83, 6.3, 2.58], [4.18, 6.3, 2.58], [5.85, 4.37, 3.19], [2.51, 4.41, 3.31], [2.51, 1.3, 3.82], [5.85, 1.3, 3.88], [4.18, 5.94, 5.66], [0.84, 5.95, 5.68], [4.18, 2.85, 6.29], [0.84, 2.86, 6.29], [5.85, 0.92, 7.03], [2.51, 0.93, 7.03], [5.85, 5.39, 7.62], [2.51, 5.4, 7.63], [0.85, 2.49, 9.42], [4.18, 2.48, 9.5], [4.18, 6.94, 9.97], [0.86, 6.98, 10.12], [5.86, 5.04, 10.74], [2.5, 5.04, 10.74], [5.85, 1.97, 11.51], [2.5, 1.97, 11.52], [0.82, 6.83, 13.06], [4.18, 8.46, 13.09], [4.18, 2.46, 13.54], [0.9, 3.1, 13.62], [2.48, 5.73, 15.19], [5.88, 5.72, 15.19], [2.5, 1.26, 15.94], [5.86, 1.26, 15.94], [0.9, 3.2, 16.58], [4.18, 3.16, 16.68], [4.18, 6.27, 17.19], [0.84, 6.25, 17.25], [2.5, 1.61, 19.03], [5.86, 1.6, 19.04], [2.51, 4.71, 19.65], [5.85, 4.7, 19.66], [0.83, 6.64, 20.37], [4.18, 6.63, 20.37], [0.84, 2.17, 20.98], [4.18, 2.16, 20.99], [5.85, 5.08, 22.78], [2.51, 5.08, 22.84], [2.51, 0.63, 23.35], [5.85, 0.59, 23.47], [0.83, 2.52, 24.07], [4.18, 2.52, 24.08], [0.83, 13.86, 2.58], [4.18, 13.86, 2.58], [5.85, 11.93, 3.19], [2.51, 11.96, 3.31], [2.5, 8.86, 3.82], [5.86, 8.86, 3.88], [4.18, 13.5, 5.68], [0.83, 13.51, 5.68], [4.18, 10.42, 6.28], [0.82, 10.42, 6.29], [5.86, 8.49, 7.0], [2.5, 8.49, 7.0], [5.86, 12.96, 7.63], [2.5, 12.96, 7.64], [0.82, 10.04, 9.42], [4.18, 10.03, 9.41], [4.18, 14.5, 10.02], [0.81, 14.54, 10.12], [5.86, 12.62, 10.71], [2.5, 12.62, 10.71], [5.86, 9.54, 11.4], [2.5, 9.54, 11.41], [0.85, 14.39, 13.06], [4.18, 14.1, 13.13], [4.18, 11.16, 13.62], [0.78, 10.66, 13.62], [2.5, 13.33, 15.19], [5.86, 13.32, 15.19], [2.49, 8.84, 15.89], [5.87, 8.85, 15.89], [0.77, 10.76, 16.58], [4.18, 10.73, 16.58], [4.18, 13.81, 17.2], [0.83, 13.81, 17.25], [2.52, 9.18, 19.01], [5.84, 9.17, 19.02], [2.51, 12.26, 19.64], [5.85, 12.26, 19.64], [0.83, 14.19, 20.37], [4.18, 14.19, 20.38], [0.83, 9.73, 20.98], [4.18, 9.73, 20.97], [5.85, 12.64, 22.78], [2.51, 12.64, 22.83], [2.51, 8.18, 23.34], [5.85, 8.15, 23.46], [0.83, 10.08, 24.08], [4.18, 10.08, 24.08], [-2.51, 13.5, 13.18]], "top_of_the_easiest_route_A": [[0.57, 6.38, 0.34], [4.44, 6.38, 0.34], [0.96, 4.14, 1.7], [4.05, 4.14, 1.7], [2.51, 0.21, 1.78], [5.85, 0.26, 1.91], [5.85, 4.04, 24.75], [2.51, 3.99, 24.88], [0.96, 0.36, 24.96], [4.05, 0.36, 24.96], [4.44, 2.61, 26.31], [0.57, 2.6, 26.31], [0.57, 13.94, 0.34], [4.44, 13.94, 0.34], [0.96, 11.7, 1.7], [4.05, 11.7, 1.7], [2.51, 7.77, 1.78], [5.85, 7.82, 1.91], [5.85, 11.6, 24.75], [2.51, 11.55, 24.88], [0.96, 7.92, 24.96], [4.05, 7.92, 24.96], [4.44, 10.16, 26.31], [0.57, 10.16, 26.31], [2.51, 5.13, 0.21], [5.85, 4.46, 0.3], [0.84, 1.82, 1.82], [4.18, 1.82, 1.82], [0.84, 5.6, 24.84], [4.18, 5.6, 24.84], [5.85, 0.68, 26.36], [2.51, 1.35, 26.45], [2.51, 12.69, 0.21], [5.85, 12.02, 0.3], [0.84, 9.38, 1.82], [4.18, 9.38, 1.82], [0.84, 13.16, 24.84], [4.18, 13.16, 24.84], [5.85, 8.24, 26.36], [2.51, 8.91, 26.45], [0.83, 2.86, 4.02], [4.18, 2.86, 4.02], [2.5, 6.61, 4.13], [5.86, 6.57, 4.13], [4.18, 0.65, 5.45], [0.85, 0.65, 5.45], [5.85, 4.36, 5.49], [2.51, 4.36, 5.53], [4.18, 6.98, 7.76], [0.83, 6.97, 7.81], [5.84, 3.13, 7.86], [2.52, 3.13, 7.86], [0.84, 4.76, 9.18], [4.18, 4.74, 9.18], [5.84, 0.91, 9.29], [2.52, 0.91, 9.29], [0.85, 3.53, 11.4], [4.18, 3.58, 11.51], [5.67, 7.22, 11.65], [2.69, 7.22, 11.65], [2.25, 4.94, 12.97], [6.11, 4.93, 12.97], [6.0, 1.13, 13.68], [2.36, 1.13, 13.68], [5.72, 3.44, 15.04], [2.64, 3.44, 15.04], [4.18, 7.38, 15.06], [0.82, 7.31, 15.26], [5.84, 4.72, 17.37], [2.53, 4.72, 17.37], [4.18, 0.96, 17.5], [0.83, 1.0, 17.48], [2.52, 6.92, 18.79], [5.84, 6.92, 18.8], [0.84, 3.21, 18.85], [4.18, 3.2, 18.89], [2.51, 0.58, 21.13], [5.86, 0.59, 21.17], [0.85, 4.44, 21.21], [4.18, 4.43, 21.21], [5.85, 2.8, 22.53], [2.51, 2.83, 22.53], [0.83, 6.65, 22.64], [4.18, 6.65, 22.64], [0.83, 10.42, 4.02], [4.18, 10.42, 4.02], [2.51, 14.16, 4.13], [5.85, 14.13, 4.14], [4.18, 8.21, 5.44], [0.83, 8.21, 5.45], [5.86, 11.92, 5.5], [2.51, 11.92, 5.54], [4.18, 14.53, 7.79], [0.83, 14.53, 7.81], [5.86, 10.68, 7.84], [2.5, 10.69, 7.85], [0.83, 12.32, 9.18], [4.18, 12.28, 9.2], [5.87, 8.46, 9.26], [2.49, 8.46, 9.26], [0.82, 11.09, 11.4], [4.18, 11.0, 11.49], [5.81, 14.77, 11.58], [2.55, 14.77, 11.58], [2.19, 12.55, 13.0], [6.17, 12.55, 13.0], [6.25, 8.73, 13.68], [2.11, 8.73, 13.67], [5.8, 11.02, 15.05], [2.56, 11.02, 15.06], [4.18, 14.91, 15.25], [0.85, 14.86, 15.26], [5.86, 12.25, 17.39], [2.5, 12.25, 17.39], [4.18, 8.53, 17.44], [0.84, 8.55, 17.48], [2.5, 14.47, 18.81], [5.86, 14.47, 18.82], [0.83, 10.76, 18.85], [4.18, 10.76, 18.87], [2.51, 8.15, 21.12], [5.85, 8.15, 21.16], [0.83, 12.0, 21.21], [4.18, 11.99, 21.21], [5.85, 10.36, 22.52], [2.51, 10.39, 22.53], [0.83, 14.21, 22.64], [4.18, 14.2, 22.64], [0.83, 6.3, 2.58], [4.18, 6.3, 2.58], [5.85, 4.37, 3.18], [2.51, 4.41, 3.31], [2.51, 1.3, 3.82], [5.85, 1.3, 3.88], [4.18, 5.94, 5.66], [0.84, 5.95, 5.68], [4.18, 2.85, 6.28], [0.84, 2.85, 6.29], [5.85, 0.92, 7.02], [2.51, 0.92, 7.03], [5.85, 5.38, 7.62], [2.51, 5.39, 7.63], [0.86, 2.48, 9.4], [4.18, 2.48, 9.48], [4.18, 6.95, 9.98], [0.87, 6.97, 10.11], [5.86, 5.05, 10.73], [2.51, 5.05, 10.73], [5.84, 1.96, 11.5], [2.52, 1.96, 11.5], [0.86, 6.86, 13.04], [4.18, 9.2, 13.2], [4.18, 2.59, 13.52], [0.88, 3.07, 13.6], [2.5, 5.76, 15.15], [5.86, 5.76, 15.15], [2.51, 1.28, 15.94], [5.86, 1.28, 15.94], [0.87, 3.21, 16.56], [4.18, 3.17, 16.66], [4.18, 6.29, 17.14], [0.84, 6.26, 17.25], [2.5, 1.62, 19.03], [5.86, 1.61, 19.04], [2.51, 4.72, 19.64], [5.85, 4.71, 19.64], [0.84, 6.64, 20.37], [4.18, 6.64, 20.37], [0.84, 2.18, 20.98], [4.18, 2.17, 20.99], [5.85, 5.08, 22.78], [2.51, 5.08, 22.84], [2.51, 0.63, 23.35], [5.85, 0.59, 23.47], [0.83, 2.52, 24.08], [4.18, 2.52, 24.08], [0.83, 13.86, 2.58], [4.18, 13.86, 2.58], [5.85, 11.92, 3.19], [2.51, 11.96, 3.31], [2.5, 8.86, 3.82], [5.86, 8.86, 3.88], [4.18, 13.5, 5.68], [0.84, 13.51, 5.68], [4.18, 10.41, 6.28], [0.82, 10.41, 6.28], [5.86, 8.48, 7.0], [2.5, 8.48, 7.0], [5.85, 12.94, 7.63], [2.51, 12.95, 7.65], [0.81, 10.04, 9.4], [4.18, 10.01, 9.41], [4.18, 14.48, 10.04], [0.8, 14.53, 10.11], [5.86, 12.59, 10.74], [2.51, 12.59, 10.74], [5.93, 9.5, 11.4], [2.43, 9.5, 11.4], [0.81, 14.42, 13.04], [4.18, 14.42, 13.11], [4.18, 11.76, 13.61], [0.79, 10.63, 13.6], [2.51, 13.32, 15.24], [5.85, 13.32, 15.24], [2.48, 8.84, 15.91], [5.88, 8.84, 15.91], [0.8, 10.77, 16.56], [4.18, 10.73, 16.63], [4.18, 13.81, 17.25], [0.83, 13.82, 17.25], [2.51, 9.19, 19.01], [5.85, 9.18, 19.03], [2.5, 12.27, 19.65], [5.86, 12.26, 19.66], [0.82, 14.2, 20.37], [4.18, 14.2, 20.38], [0.83, 9.74, 20.98], [4.18, 9.73, 20.98], [5.86, 12.64, 22.78], [2.5, 12.64, 22.83], [2.51, 8.19, 23.34], [5.85, 8.15, 23.47], [0.83, 10.08, 24.08], [4.18, 10.08, 24.08], [-2.51, 13.66, 13.12]]}, "notes_on_the_results": {"doubts": ["For the Si interstitial, at the boundary: its route along [010] passes a form with an atom on another element's site, and such routes weren't sought systematically.", "For the Si interstitial, in the perfect crystal: its lowest form has an atom on another element's site, and might come apart."]}, "run_times": ["search for forms and paths on the learned potential PET-MAD (225 atoms): 21,687 s on 16 vCPUs (AMD EPYC).", "r²SCAN relaxations of forms, paths and saddles in the DFT code, 28 runs (225 atoms): 273 to 3,074 s each on 16 vCPUs (AMD EPYC, Intel Xeon).", "search for forms and paths on the learned potential PET-MAD, 9 runs (97 to 225 atoms): 4 to 4,190 s each on 8 vCPUs (AMD EPYC).", "r²SCAN single point, with a search for lower electronic states, in the DFT code, 14 runs (225 atoms): 563 to 3,134 s each on 32 vCPUs (AMD EPYC, AMD EPYC 9755, Intel Xeon).", "PBEsol stresses of the perfect crystal, for its lattice, in the DFT code (8 atoms): 54 s on 16 vCPUs (AMD EPYC).", "PBEsol single point, with a search for lower electronic states, in the DFT code, 5 runs (225 atoms): 27 to 31 s each on one H100.", "RPBE stresses of the perfect crystal, for its lattice, in the DFT code (8 atoms): 49 s on 16 vCPUs (AMD EPYC).", "RPBE single point, with a search for lower electronic states, in the DFT code, 5 runs (225 atoms): 28 to 43 s each on one H100.", "r²SCAN single point, with a search for lower electronic states, in the DFT code (224 atoms): 55 s on one H200.", "PBEsol single point, with a search for lower electronic states, in the DFT code (224 atoms): 27 s on one H200.", "RPBE single point, with a search for lower electronic states, in the DFT code (224 atoms): 39 s on one H200.", "r²SCAN relaxations of forms, paths and saddles in the DFT code, 6 runs (97 atoms): 355 to 2,135 s each on 8 vCPUs (AMD EPYC, Intel Xeon).", "r²SCAN single point, with a search for lower electronic states, in the DFT code, 6 runs (96 to 97 atoms): 344 to 547 s each on 8 vCPUs (AMD EPYC).", "PBEsol single point, with a search for lower electronic states, in the DFT code, 3 runs (96 to 97 atoms): 172 to 302 s each on 8 vCPUs (AMD EPYC).", "RPBE single point, with a search for lower electronic states, in the DFT code, 3 runs (96 to 97 atoms): 156 to 250 s each on 8 vCPUs (AMD EPYC)."]}